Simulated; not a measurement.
{"formula": "RhPd3Si4", "space_group": "Pm", "property": "plasma frequency and Fermi velocity", "method": {"name": "r²SCAN", "program": "The DFT code and BoltzTraP2 26.3.1", "known_error": "In our tests on 28 metals, its plasma frequencies missed the measured ones by 13% in the median and were mostly too high, most of all in the magnets Fe and FeSn, at 1.7 and 2.6 times the measured."}, "notes": ["BoltzTraP2 interpolated the bands from 1264 irreducible k-points. The sums over the Fermi surface are at 300 K, without spin–orbit coupling. The plasma frequency is Drude's, unscreened. All electrons are taken to have one mean free path λ, which isn't calculated. Correlations that make electrons heavier are left out."], "values": {"plasma_frequency_eV": 4.62, "rms_fermi_velocity_1e5_m_per_s": 7.36, "resistivity_times_mean_free_path_1e-16_ohm_m2": 17.5, "lowest_plasma_frequency_eV": 3.38, "highest_plasma_frequency_eV": 5.21, "resistivity_times_mean_free_path_along_best_axis_1e-16_ohm_m2": 13.5, "resistivity_times_mean_free_path_along_worst_axis_1e-16_ohm_m2": 30.2}, "structure": {"cell": {"a": 5.562, "b": 3.389, "c": 6.148, "beta": 90.25}, "sites": [["Rh", "1a", 0, 0, 0], ["Pd", "1a", 0.4989, 0, 0.118], ["Pd", "1b", 0.0052, 0.5, 0.6127], ["Pd", "1b", 0.5032, 0.5, 0.5033], ["Si", "1a", 0.321, 0, 0.7419], ["Si", "1a", 0.8298, 0, 0.3725], ["Si", "1b", 0.1731, 0.5, 0.2311], ["Si", "1b", 0.6922, 0.5, 0.8845]], "relaxed_in": "r²SCAN", "starting_structure": "a guess, made by putting other elements into another crystal's structure, and relaxing or resizing it with learned potentials"}, "ground_state": {"method": "r²SCAN", "program": "dft", "energy_above_hull_meV_per_atom": 0, "magnetic_order": "none"}, "notes_on_the_results": {"notes": ["The plasma frequency is 5.21 eV along a, 5.04 along b and 3.38 along c, with a root mean square of 4.62. On their own k-mesh, these sums have 0.22 states per eV and atom at the Fermi level.", "The resistivity times λ is 13.5 × 10⁻¹⁶ Ω m² along a, 15.5 along b and 30.2 along c, with a harmonic mean of 17.5."]}, "run_times": {"this_property": ["r²SCAN single point with band energies, 5 runs (8 atoms, 400 k-points): from 13 s (bands at 171 k-points) to 29 s (bands at 1,264 k-points) on 16 vCPUs (AMD EPYC), summing to 92 s.", "BoltzTraP2, band interpolation and Boltzmann transport, 3 runs (8 atoms, 4 bands): from 6 s (473 irreducible k-points) to 14 s (1,264 irreducible k-points) on 4 vCPUs (AMD EPYC), summing to 30 s.", "Together these used 27 vCPU-minutes."]}}